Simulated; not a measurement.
{"formula": "V2S", "space_group": "P4/nmm", "property": "a calculation that gave no result", "of": {"calculation": "the spins' linear response", "settings": {"transition": "Néel", "functional": "r2SCAN"}}, "method": {"name": "the spins' linear response, for the crystal as relaxed in r²SCAN+rVV10", "program": "dft"}, "caution": "The crystal's structure or ground state is in some doubt; see the notes after the results.", "structure": {"origin_choice": 2, "cell": {"a": 3.075, "c": 9.043}, "sites": [["V", "2c", 0.25, 0.25, 0.0757], ["V", "2c", 0.25, 0.25, 0.7545], ["S", "2c", 0.25, 0.25, 0.3511]], "relaxed_in": "r²SCAN+rVV10", "starting_structure": "a guess, made by putting other elements into a structure that a learned potential had relaxed, and scaling its cell"}, "ground_state": {"method": "r²SCAN+rVV10", "program": "dft", "energy_above_hull_meV_per_atom": 151, "magnetic_order": "antiferromagnetic", "kind_of_order_is_decided_in_this_method": false}, "notes_on_the_results": {"notes": ["The calculation in r²SCAN gave no ordering temperature. The response couldn't be completed, as happens where a moment dies on the finer mesh or the state is unstable, so there are no values.", "The remaining notes are on the crystal's structure and ground state.", "The magnetic order is undecided, since the lowest states are too close to rank with confidence. DFT often gives a metal weak moments that the real one lacks, so this one's may not be real."]}, "run_times": {"this_calculation": ["r²SCAN single point (12 atoms, 98 k-points, spin-polarised, light settings): 9 s on 4 vCPUs (Intel Xeon).", "r²SCAN single point with exchange couplings, stopped by an error (12 atoms, 768 k-points, spin-polarised): 2.0 min on 16 vCPUs (AMD EPYC).", "Together these used 33 vCPU-minutes."]}}